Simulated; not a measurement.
{"material": "Fm-3m BaSe(100) on I4/mmm Ba₂ZrO₄(001)", "family": "junctions of semiconductors and insulators", "design": {"substrate": "Ba2ZrO4", "film": "BaSe", "fit": 1}, "method": "One abrupt interface between two stoichiometric slabs in vacuum, at 0 K, with the film strained to the substrate. Indices are on the axes of each space group's standard setting. Each crystal was relaxed beforehand in r²SCAN+rVV10 in VASP. The learned potential PET-MAD ranked its faces and endings, and with D3 chose the arrangement, and but for magnetic metals and some other magnets set the film's thinning and inner displacements and each slab's far face, which DFT holds as they are. r²SCAN+rVV10 in our DFT code (PAW, 480 eV, dipole correction) relaxed up to 6 Å on each side of the interface, and the same atoms of each slab alone, for up to three pairs of endings. The values are those of the pair with the highest work of separation less the cost of its two cuts, which is the potential's less what the bare slabs gain in DFT. Band edges are those of the unstrained bulk crystals in HSE06, plus any spin–orbit shift from r²SCAN in VASP, lined up by the atoms' potentials in each slab's middle, and followed to the interface along any field there.", "check_against_measurements": {"summary": "The valence offsets were compared with published measurements on 103 pairs, whatever face was measured, and the conduction offsets on 40, many of them derived from measured gaps. They were 0.91 and 0.93 eV off (root mean square). Half of the valence offsets were within 0.38 eV, but 19 missed by over 1 eV, and the worst by 3.9 eV. Sorted afterwards, those with a face that is said to be made neutral by a partly filled plane, or with a warning of a field, did no better than predicting no change, and those with a gap of over 6 eV were about 1.2 eV off. The work and the dipole are unchecked. About a fifth of the library was added after this comparison: most of its magnets, ordered alloys and semimetals, every crystal of over 24 atoms, and those with Pr, Nd or a noble gas.", "properties": {"valence offset": {"bar": "missed, with a mean error in a change of 0.92 eV, against a bar of 0.35 and 1.76 for predicting no change", "least_change_taken_as_resolved": "0.95 eV"}, "conduction offset": {"bar": "missed, with a mean error in a change of 0.70 eV, against a bar of 0.35 and 1.42 for predicting no change", "least_change_taken_as_resolved": "0.95 eV"}}}, "known_limit": "Our DFT code often warns that a k-mesh, which is shifted off Γ, lacks the crystal's symmetry. For 107 bulk crystals with that warning, the HSE06 gaps were within 0.1 eV of VASP's. Its effect on the slabs is untested.", "warnings": ["Nothing tests how far the two crystals would react in time, or whether this interface could be grown. Other faces, endings or oxygen contents can give very different values."], "substrate": {"formula": "Ba2ZrO4", "space_group": "I4/mmm", "lattice_lengths_A": [4.182, 4.182, 13.431], "face": "(001)", "cells_in_the_ending": 1, "outer_planes_before_relaxing": "BaO, ZrO₂ at 2.1 Å", "on_the_relaxed_bare_face": "each element's outermost atom lies at a depth of 0.0 Å for O, 0.1 Å for Ba and 2.1 Å for Zr", "hse06_gap_eV": 4.61, "r2scan_rvv10_gap_without_spin_orbit_coupling_eV": 3.61, "spin_orbit_coupling_included": true, "bare_ionisation_energy_eV": 4.75, "bare_electron_affinity_eV": 0.14}, "film": {"formula": "BaSe", "space_group": "Fm-3m", "lattice_lengths_A": [6.609, 6.609, 6.609], "face": "(100)", "cells_in_the_ending": 1, "outer_planes_before_relaxing": "BaSe, BaSe at 3.3 Å", "on_the_relaxed_bare_face": "each element's outermost atom lies at a depth of 0.0 Å for Se and 0.0 Å for Ba", "note": "The lattice lengths are the unstrained crystal's, and the bare levels the strained film's.", "hse06_gap_eV": 2.67, "r2scan_rvv10_gap_without_spin_orbit_coupling_eV": 2.31, "spin_orbit_coupling_included": true, "bare_ionisation_energy_eV": 4.76, "bare_electron_affinity_eV": 2.09}, "fit": "4 cells of BaSe(100) on 5 of Ba₂ZrO₄(001), with [01-1] along [2-10], in 87.4 Å² and 153 atoms; the film is strained by +0.0% and +0.0% in the plane and +0.2% along its normal", "values": {"valence_offset_eV": 0.71, "conduction_offset_eV": -1.23, "work_of_separation_J_per_m2": 0.44, "shortest_distance_across_A": 3.03, "interface_dipole_eV": 0.72, "alignment": "straddling (type I), with the lower conduction edge in BaSe and the higher valence edge in BaSe"}, "standard_errors": {}, "definitions": {"valence_offset_eV": "The film's valence edge less the substrate's.", "conduction_offset_eV": "The film's conduction edge less the substrate's.", "work_of_separation_J_per_m2": "The energy to part the interface into two relaxed slabs, with the film still strained.", "shortest_distance_across_A": "The shortest distance between an atom of the substrate and one of the film.", "interface_dipole_eV": "How far joining raises the film's levels against the substrate's, from where a common vacuum level puts them."}, "search": ["the learned potential PET-MAD, with D3's dispersion, relaxed 32 placings, and has a work of separation of 0.48 J/m² for this one", "Ba₂ZrO₄ ends, before relaxing and in one cell of its face, in BaO, ZrO₂ at 2.1 Å", "BaSe ends, before relaxing and in one cell of its face, in BaSe, BaSe at 3.3 Å"], "other_endings": [], "bonding": "shortest distance across 3.03 Å (Ba–O, the film's atom first); contacts within 1.17 times their covalent radii and 0.7 Å of both atoms' shortest: Ba–O 4.6 per nm² at 3.03–3.09 Å, Se–Ba 5.7 per nm² at 3.23–3.75 Å, Ba–Ba 4.6 per nm² at 3.61 Å", "structure": {"cell_A": [[4.182, 8.363, 0.0], [-8.363, 4.182, 0.0], [0.0, 0.0, 50.4]], "symbols": "O Ba Zr O O Ba O O Ba Zr O O Ba O O Ba Zr O O Ba O O Ba Zr O O Ba O O Ba Zr O O Ba O O Ba Zr O O Ba O O Ba Zr O O Ba O O Ba Zr O O Ba O O Ba Zr O O Ba O O Ba Zr O O Ba O O Ba Zr O O Ba O O Ba Zr O O Ba O O Ba Zr O O Ba O O Ba Zr O O Ba O O Ba Zr O O Ba O Ba Se Ba Se Ba Se Ba Se Ba Se Ba Se Ba Se Ba Se Ba Se Ba Se Ba Se Ba Se Ba Se Ba Se Ba Se Ba Se Ba Se Ba Se Ba Se Ba Se Ba Se Ba Se Ba Se Ba Se", "substrate_atoms": 105, "positions_from_the_learned_potential_A": [[-4.19, 4.19, 6.66], [-2.09, 6.28, 6.78], [-4.18, 4.18, 8.73], [-2.1, 4.18, 8.73], [-4.19, 6.27, 8.73], [-2.09, 6.27, 10.74], [-4.19, 4.19, 10.88], [-2.09, 6.27, 13.34], [-4.18, 4.18, 13.48], [-2.09, 6.27, 15.46], [-4.18, 6.27, 15.46], [-2.09, 4.18, 15.46], [-4.18, 4.18, 17.44], [-2.09, 6.27, 17.58], [-4.2, 4.15, 20.09], [-2.05, 6.25, 20.17], [-4.14, 4.19, 22.23], [-2.05, 4.17, 22.2], [-4.2, 6.27, 22.05], [-2.08, 6.47, 24.12], [-3.9, 4.46, 24.31], [-4.19, 8.37, 6.66], [-2.09, 10.46, 6.78], [-4.18, 8.37, 8.73], [-2.1, 8.36, 8.73], [-4.19, 10.46, 8.73], [-2.09, 10.45, 10.74], [-4.19, 8.37, 10.88], [-2.09, 10.45, 13.34], [-4.18, 8.36, 13.48], [-2.09, 10.45, 15.46], [-4.18, 10.45, 15.46], [-2.09, 8.36, 15.46], [-4.18, 8.36, 17.44], [-2.09, 10.45, 17.58], [-4.16, 8.36, 19.92], [-2.06, 10.48, 20.18], [-4.18, 8.36, 22.02], [-2.08, 8.33, 22.07], [-4.14, 10.45, 22.06], [-2.29, 10.45, 24.12], [-4.21, 8.36, 24.05], [4.17, 8.37, 6.66], [-6.27, 6.28, 6.78], [-0.0, 0.0, 8.73], [-6.28, 4.18, 8.73], [-0.01, 2.09, 8.73], [-6.28, 6.27, 10.74], [-0.01, 0.01, 10.88], [-6.27, 6.27, 13.34], [0.0, 0.0, 13.48], [-6.27, 6.27, 15.46], [0.0, 2.09, 15.46], [-6.27, 4.18, 15.46], [0.0, 0.0, 17.44], [-6.27, 6.27, 17.58], [-8.33, 4.2, 20.09], [-6.3, 6.23, 20.17], [4.15, 8.35, 22.24], [-6.27, 4.18, 22.39], [0.0, 2.05, 22.2], [-6.06, 6.26, 24.13], [3.92, 8.09, 24.32], [-0.01, 4.19, 6.66], [2.09, 6.28, 6.78], [-0.0, 4.18, 8.73], [2.09, 4.18, 8.73], [-0.01, 6.27, 8.73], [2.09, 6.27, 10.74], [-0.01, 4.19, 10.88], [2.09, 6.27, 13.34], [0.0, 4.18, 13.48], [2.09, 6.27, 15.46], [-0.0, 6.27, 15.46], [2.09, 4.18, 15.46], [0.0, 4.18, 17.44], [2.09, 6.27, 17.58], [-0.03, 4.21, 20.09], [2.06, 6.3, 20.17], [0.02, 4.14, 22.23], [2.09, 4.21, 22.04], [0.0, 6.27, 22.4], [2.1, 6.06, 24.13], [0.29, 3.91, 24.31], [-0.01, 8.37, 6.66], [-2.09, 2.09, 6.78], [-0.0, 8.37, 8.73], [2.09, 8.36, 8.73], [-0.01, 10.46, 8.73], [-2.09, 2.09, 10.74], [-0.01, 8.37, 10.88], [-2.09, 2.09, 13.34], [0.0, 8.36, 13.48], [-2.09, 2.09, 15.46], [0.0, 10.45, 15.46], [2.09, 8.36, 15.46], [0.0, 8.36, 17.44], [-2.09, 2.09, 17.58], [0.03, 8.33, 20.1], [-2.09, 2.09, 20.2], [-0.01, 8.4, 22.24], [2.06, 8.36, 22.2], [-4.17, 2.12, 22.19], [-2.09, 2.09, 24.19], [-0.26, 8.65, 24.32], [-6.24, 4.2, 43.71], [3.17, 7.33, 43.74], [3.17, 7.34, 40.49], [-6.24, 4.2, 40.48], [-6.24, 4.2, 37.17], [3.17, 7.33, 37.17], [3.17, 7.33, 33.85], [-6.24, 4.2, 33.85], [-6.25, 4.2, 30.54], [3.17, 7.34, 30.53], [3.32, 7.46, 27.25], [-6.24, 4.2, 27.22], [-4.15, 8.38, 43.71], [1.08, 3.15, 43.74], [1.08, 3.16, 40.49], [-4.15, 8.38, 40.48], [-4.15, 8.38, 37.17], [1.08, 3.15, 37.17], [1.08, 3.15, 33.85], [-4.15, 8.38, 33.85], [-4.15, 8.38, 30.51], [1.07, 3.16, 30.54], [0.95, 3.3, 27.27], [-4.15, 8.38, 27.21], [-2.06, 2.11, 43.71], [-1.01, 9.42, 43.74], [-1.01, 9.43, 40.49], [-2.06, 2.11, 40.48], [-2.06, 2.11, 37.17], [-1.02, 9.43, 37.17], [-1.02, 9.43, 33.85], [-2.06, 2.11, 33.85], [-2.06, 2.1, 30.62], [-1.01, 9.42, 30.54], [-0.9, 9.27, 27.26], [-2.06, 2.11, 27.42], [0.03, 6.29, 43.71], [-3.1, 5.24, 43.74], [-3.1, 5.25, 40.49], [0.03, 6.29, 40.48], [0.03, 6.29, 37.17], [-3.11, 5.24, 37.17], [-3.11, 5.24, 33.85], [0.03, 6.29, 33.85], [0.03, 6.29, 30.54], [-3.12, 5.24, 30.54], [-3.26, 5.13, 27.29], [0.02, 6.29, 27.23]], "relaxed_positions_A": [[-4.19, 4.19, 6.66], [-2.09, 6.28, 6.78], [-4.18, 4.18, 8.73], [-2.1, 4.18, 8.73], [-4.19, 6.27, 8.73], [-2.09, 6.27, 10.74], [-4.19, 4.19, 10.88], [-2.09, 6.27, 13.34], [-4.18, 4.18, 13.48], [-2.09, 6.27, 15.46], [-4.18, 6.27, 15.46], [-2.09, 4.18, 15.46], [-4.18, 4.18, 17.44], [-2.09, 6.27, 17.58], [-4.2, 4.15, 20.09], [-2.05, 6.25, 20.19], [-4.14, 4.19, 22.24], [-2.05, 4.18, 22.2], [-4.21, 6.27, 22.06], [-2.09, 6.46, 24.13], [-3.91, 4.45, 24.32], [-4.19, 8.37, 6.66], [-2.09, 10.46, 6.78], [-4.18, 8.37, 8.73], [-2.1, 8.36, 8.73], [-4.19, 10.46, 8.73], [-2.09, 10.45, 10.74], [-4.19, 8.37, 10.88], [-2.09, 10.45, 13.34], [-4.18, 8.36, 13.48], [-2.09, 10.45, 15.46], [-4.18, 10.45, 15.46], [-2.09, 8.36, 15.46], [-4.18, 8.36, 17.44], [-2.09, 10.45, 17.58], [-4.17, 8.37, 19.93], [-2.06, 10.48, 20.19], [-4.18, 8.36, 22.03], [-2.09, 8.33, 22.08], [-4.15, 10.45, 22.07], [-2.29, 10.45, 24.13], [-4.2, 8.35, 24.05], [4.17, 8.37, 6.66], [-6.27, 6.28, 6.78], [-0.0, 0.0, 8.73], [-6.28, 4.18, 8.73], [-0.01, 2.09, 8.73], [-6.28, 6.27, 10.74], [-0.01, 0.01, 10.88], [-6.27, 6.27, 13.34], [0.0, 0.0, 13.48], [-6.27, 6.27, 15.46], [0.0, 2.09, 15.46], [-6.27, 4.18, 15.46], [0.0, 0.0, 17.44], [-6.27, 6.27, 17.58], [-8.34, 4.2, 20.1], [-6.3, 6.23, 20.19], [4.15, 8.35, 22.24], [-6.27, 4.18, 22.38], [0.0, 2.05, 22.21], [-6.07, 6.26, 24.14], [3.92, 8.1, 24.33], [-0.01, 4.19, 6.66], [2.09, 6.28, 6.78], [-0.0, 4.18, 8.73], [2.09, 4.18, 8.73], [-0.01, 6.27, 8.73], [2.09, 6.27, 10.74], [-0.01, 4.19, 10.88], [2.09, 6.27, 13.34], [0.0, 4.18, 13.48], [2.09, 6.27, 15.46], [0.0, 6.27, 15.46], [2.09, 4.18, 15.46], [0.0, 4.18, 17.44], [2.09, 6.27, 17.58], [-0.03, 4.2, 20.09], [2.06, 6.3, 20.19], [0.02, 4.14, 22.24], [2.09, 4.21, 22.05], [0.0, 6.27, 22.38], [2.09, 6.07, 24.14], [0.28, 3.92, 24.32], [-0.01, 8.37, 6.66], [-2.09, 2.09, 6.78], [-0.0, 8.37, 8.73], [2.09, 8.36, 8.73], [-0.01, 10.46, 8.73], [-2.09, 2.09, 10.74], [-0.01, 8.37, 10.88], [-2.09, 2.09, 13.34], [0.0, 8.36, 13.48], [-2.09, 2.09, 15.46], [0.0, 10.45, 15.46], [2.09, 8.36, 15.46], [0.0, 8.36, 17.44], [-2.09, 2.09, 17.58], [0.02, 8.34, 20.1], [-2.09, 2.09, 20.21], [-0.01, 8.4, 22.24], [2.06, 8.36, 22.21], [-4.18, 2.12, 22.2], [-2.09, 2.1, 24.19], [-0.26, 8.64, 24.33], [-6.24, 4.2, 43.72], [3.17, 7.33, 43.74], [3.17, 7.34, 40.49], [-6.24, 4.2, 40.48], [-6.24, 4.2, 37.17], [3.17, 7.34, 37.17], [3.17, 7.34, 33.86], [-6.24, 4.2, 33.86], [-6.25, 4.2, 30.54], [3.17, 7.34, 30.53], [3.32, 7.46, 27.23], [-6.24, 4.2, 27.23], [-4.15, 8.38, 43.72], [1.08, 3.15, 43.74], [1.08, 3.16, 40.49], [-4.15, 8.38, 40.48], [-4.15, 8.38, 37.17], [1.07, 3.15, 37.17], [1.07, 3.15, 33.86], [-4.15, 8.38, 33.86], [-4.15, 8.38, 30.52], [1.07, 3.16, 30.53], [0.95, 3.31, 27.25], [-4.14, 8.38, 27.25], [-2.06, 2.11, 43.72], [-1.01, 9.43, 43.74], [-1.01, 9.43, 40.49], [-2.06, 2.11, 40.48], [-2.06, 2.11, 37.17], [-1.02, 9.43, 37.17], [-1.02, 9.43, 33.86], [-2.06, 2.11, 33.86], [-2.06, 2.11, 30.63], [-1.01, 9.42, 30.53], [-0.89, 9.27, 27.24], [-2.06, 2.11, 27.42], [0.03, 6.29, 43.72], [-3.11, 5.24, 43.74], [-3.1, 5.25, 40.49], [0.03, 6.29, 40.48], [0.03, 6.29, 37.17], [-3.11, 5.24, 37.17], [-3.11, 5.24, 33.86], [0.03, 6.29, 33.86], [0.03, 6.29, 30.54], [-3.12, 5.23, 30.54], [-3.26, 5.12, 27.26], [0.03, 6.28, 27.23]], "largest_force_eV_per_A": 0.079}, "run_times": ["structure search with the learned potential PET-MAD and D3 (153 atoms): 275 s on 16 vCPUs (AMD EPYC).", "r²SCAN+rVV10 potentials and edges of a bulk crystal in our DFT code, 2 runs (2 to 7 atoms): 7 to 8 s each on 16 vCPUs (AMD EPYC, Intel Xeon).", "HSE06 band edges of a bulk crystal in our DFT code, 2 runs (2 to 7 atoms): 6 to 9 s each on 16 vCPUs (AMD EPYC).", "r²SCAN+rVV10 relaxation of a slab in our DFT code, 3 runs (48 to 153 atoms): 32 to 354 s each on 16 vCPUs (AMD EPYC).", "r²SCAN+rVV10 single point of a slab in our DFT code, 3 runs (48 to 153 atoms): 28 to 95 s each on 16 vCPUs (AMD EPYC, Intel Xeon)."]}